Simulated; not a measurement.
{"material": "P6₃/mmc Ti₂AlC(0001) on P-3m1 BaMg₂Bi₂(0001)", "family": "metals on semiconductors and insulators", "design": {"substrate": "BaMg2Bi2", "film": "Ti2AlC", "fit": 1}, "method": "One abrupt interface between two stoichiometric slabs in vacuum, at 0 K, with the film strained to the substrate. Indices are on the axes of each space group's standard setting. Each crystal was relaxed beforehand in r²SCAN+rVV10 in VASP. The learned potential PET-MAD ranked its faces and endings, and with D3 chose the arrangement, and but for magnetic metals and some other magnets set the film's thinning and inner displacements and each slab's far face, which DFT holds as they are. r²SCAN+rVV10 in our DFT code (PAW, 480 eV, dipole correction) relaxed up to 6 Å on each side of the interface, and the same atoms of each slab alone, for up to three pairs of endings. The values are those of the pair with the highest work of separation less the cost of its two cuts, which is the potential's less what the bare slabs gain in DFT. Band edges are those of the unstrained bulk crystals in HSE06, plus any spin–orbit shift from r²SCAN in VASP, lined up by the atoms' potentials in each slab's middle, and followed to the interface along any field there.", "check_against_measurements": {"summary": "The barriers were compared with published measurements on 249 pairs, whatever face was measured and with a pair's two barriers related by its measured gap, and were 0.45 eV off for electrons and 0.53 for holes (root mean square), with the largest misses on wide gaps. Their differences between two substrates under one metal beat predicting none, though for electrons only narrowly without the gaps of over 5 eV, but those between two metals on one substrate didn't: they were 0.44 eV off against 0.38, though 70% of those measured at 0.2 eV or more had the right sign. The works were compared with those of 62 pairs, mostly from liquid drops on ceramics or glass and then raised by 28% (the median by which the solid metals' calculated surface energies exceed their liquids' measured surface tensions), and were 0.76 J/m² too high on average, most of all on nitrides, SiC and diamond, and their differences were worse than predicting none (1.04 against 0.54 J/m²). The dipole is unchecked. Where two metals' barriers were calculated to differ by 0.65 eV or more, the measured difference was typically a third of that, so a ranking of metals is the calculation's, and may not hold in real contacts. The 25 electron barriers that were calculated at 0.6 eV or less, with 1.5 eV or more for holes, were 0.5 eV too low on average. About a fifth of the library was added after this comparison: most of its magnets, ordered alloys and semimetals, every crystal of over 24 atoms, and those with Pr, Nd or a noble gas. Eleven electron barriers with those metals, seven of them Cr's, were then 0.77 eV off, or 0.43 without Cr on BN, which was 2.2 eV too low. Three more were stopped unfinished.", "properties": {"electron barrier": {"bar": "missed, with an error in a change of substrate of 0.63 eV, against a bar of 0.40 and 1.31 for predicting no change", "least_change_taken_as_resolved": "0.65 eV"}, "hole barrier": {"bar": "missed, with an error in a change of substrate of 0.80 eV, against a bar of 0.40 and 1.71 for predicting no change", "least_change_taken_as_resolved": "0.8 eV"}}, "failed": {"a barrier's change between two metals on one substrate": "an error of 0.44 eV, against a bar of 0.40 and 0.38 for predicting no change", "work of separation": "an error in a change of 1.04 J/m², against a bar of 0.45 and 0.54 for predicting no change"}}, "warnings": ["Nothing tests how far the two crystals would react in time, or whether this interface could be grown. Other faces, endings or oxygen contents can give very different values."], "caution": "Some of these results are doubtful; see the notes after them.", "substrate": {"formula": "BaMg2Bi2", "space_group": "P-3m1", "lattice_lengths_A": [4.86, 4.86, 8.248], "face": "(0001)", "cells_in_the_ending": 1, "outer_planes_before_relaxing": "Mg, Bi at 0.9 Å", "on_the_relaxed_bare_face": "each element's outermost atom lies at a depth of 0.0 Å for Mg, 0.6 Å for Bi and 2.9 Å for Ba", "hse06_gap_eV": 0.57, "r2scan_rvv10_gap_without_spin_orbit_coupling_eV": 1.05, "spin_orbit_coupling_included": true, "bare_ionisation_energy_eV": 3.6, "bare_electron_affinity_eV": 3.03}, "film": {"formula": "Ti2AlC", "space_group": "P6_3/mmc", "lattice_lengths_A": [3.052, 3.052, 13.682], "face": "(0001)", "cells_in_the_ending": 1, "outer_planes_before_relaxing": "Ti, C at 1.1 Å, Ti at 2.3 Å", "on_the_relaxed_bare_face": "each element's outermost atom lies at a depth of 0.0 Å for Ti, 1.0 Å for C and 4.4 Å for Al", "note": "The lattice lengths are the unstrained crystal's, and the bare levels the strained film's.", "bare_work_function_eV": 4.6}, "fit": "7 cells of Ti₂AlC(0001) on 3 of BaMg₂Bi₂(0001), with [1-540] along [1-100], in 61.4 Å² and 101 atoms; the film is strained by +4.3% and +4.3% in the plane and −2.1% along its normal", "values": {"electron_barrier_eV": -0.07, "hole_barrier_eV": 0.64, "work_of_separation_J_per_m2": 2.17, "shortest_distance_across_A": 2.91, "interface_dipole_eV": 1.64}, "standard_errors": {"electron_barrier_eV": 0.2, "hole_barrier_eV": 0.2, "interface_dipole_eV": 0.2}, "definitions": {"electron_barrier_eV": "The substrate's conduction edge less the Fermi level.", "hole_barrier_eV": "The Fermi level less the substrate's valence edge.", "work_of_separation_J_per_m2": "The energy to part the interface into two relaxed slabs, with the film still strained.", "shortest_distance_across_A": "The shortest distance between an atom of the substrate and one of the film.", "interface_dipole_eV": "How far joining raises the film's levels against the substrate's, from where a common vacuum level puts them.", "standard_errors": "Rough allowances for tied endings, a field in a slab, charge in r²SCAN's bands or a semimetal's gap on the k-mesh. They aren't statistical, and leave out the method's own error."}, "search": ["the learned potential PET-MAD, with D3's dispersion, relaxed 32 placings of 2 pairs of endings, and has a work of separation of 2.42 J/m² for this one", "BaMg₂Bi₂ ends, before relaxing and in one cell of its face, in Mg, Bi at 0.9 Å", "Ti₂AlC ends, before relaxing and in one cell of its face, in Ti, C at 1.1 Å, Ti at 2.3 Å"], "other_endings": ["in the same DFT with Ti₂AlC ending in Al, Ti at 2.3 Å, which ranks 1.20 J/m² behind: electron barrier 0.18 eV, hole barrier 0.39 eV, dipole +1.18 eV and work of separation 0.96 J/m², with a bare work function of 4.38 eV for Ti₂AlC and Al–Mg nearest across (its joined cell's furthest atom, of Al, moved 0.44 Å)"], "bonding": "shortest distance across 2.91 Å (Ti–Mg, the film's atom first); contacts within 1.17 times their covalent radii and 0.7 Å of both atoms' shortest: Ti–Mg 14.7 per nm² at 2.91–3.11 Å, Ti–Bi 14.7 per nm² at 2.92–3.32 Å", "structure": {"cell_A": [[0.0, 8.419, 0.0], [-7.291, -4.209, 0.0], [0.0, 0.0, 50.4]], "symbols": "Mg Bi Ba Bi Mg Mg Bi Ba Bi Mg Mg Bi Ba Bi Mg Mg Bi Ba Bi Mg Mg Bi Ba Bi Mg Mg Bi Ba Bi Mg Mg Bi Ba Bi Mg Mg Bi Ba Bi Mg Mg Bi Ba Bi Mg Al Ti C Ti Al Ti C Ti Al Ti C Ti Al Ti C Ti Al Ti C Ti Al Ti C Ti Al Ti C Ti Al Ti C Ti Al Ti C Ti Al Ti C Ti Al Ti C Ti Al Ti C Ti Al Ti C Ti Al Ti C Ti", "substrate_atoms": 45, "positions_from_the_learned_potential_A": [[-2.43, 1.41, 7.42], [-4.86, 2.81, 7.97], [-4.86, 0.0, 10.27], [-2.43, 1.4, 12.48], [-4.86, 2.81, 13.41], [-2.43, 1.4, 15.42], [-4.86, 2.81, 16.35], [-4.86, 0.0, 18.54], [-2.43, 1.4, 20.72], [-4.86, 2.81, 21.66], [-2.43, 1.4, 23.67], [-4.86, 2.81, 24.6], [-4.87, -0.0, 26.81], [-2.57, 0.71, 29.45], [-4.13, 3.39, 29.57], [-4.86, -2.8, 7.42], [-0.0, 2.81, 7.97], [-7.29, -4.21, 10.27], [-4.86, -2.81, 12.48], [0.0, 2.81, 13.41], [-4.86, -2.81, 15.42], [0.0, 2.81, 16.35], [0.0, 0.0, 18.54], [-4.86, -2.81, 20.72], [0.0, 2.81, 21.66], [-4.86, -2.81, 23.67], [0.0, 2.81, 24.6], [-0.0, -0.0, 26.98], [-5.41, -2.33, 29.45], [-0.88, 3.16, 29.58], [-0.0, 5.61, 7.42], [-2.43, -1.4, 7.97], [-2.43, 4.21, 10.27], [0.0, 5.61, 12.48], [-2.43, 7.02, 13.41], [0.0, 5.61, 15.42], [-2.43, 7.02, 16.35], [-2.43, 4.21, 18.54], [0.0, 5.61, 20.72], [-2.43, 7.02, 21.66], [0.0, 5.61, 23.67], [-2.43, 7.02, 24.6], [-2.43, 4.21, 26.47], [-6.62, 1.64, 29.45], [-2.31, 6.09, 29.57], [-1.04, 3.01, 42.98], [-2.79, 2.41, 40.8], [-2.44, 4.21, 39.67], [-1.05, 3.01, 38.55], [-2.79, 2.41, 36.34], [-1.04, 3.02, 34.15], [-2.44, 4.21, 33.05], [-2.74, 2.43, 31.95], [-3.13, 0.61, 42.98], [-4.87, 0.0, 40.8], [-4.52, 1.81, 39.67], [-3.14, 0.6, 38.55], [-4.87, 0.0, 36.34], [-3.16, 0.6, 34.12], [-4.53, 1.79, 32.96], [-4.87, 0.01, 31.82], [-0.0, 0.01, 42.98], [-1.75, -0.6, 40.8], [-1.4, 1.21, 39.67], [-0.01, 0.0, 38.55], [-1.75, -0.6, 36.34], [-0.01, 0.0, 34.15], [-1.39, 1.2, 33.03], [-1.74, -0.6, 31.96], [-5.21, -1.8, 42.98], [-6.95, -2.4, 40.8], [-6.61, -0.6, 39.67], [-5.22, -1.8, 38.55], [-6.96, -2.4, 36.34], [-5.21, -1.78, 34.12], [-6.59, -0.59, 32.96], [-6.96, -2.41, 31.96], [-2.09, 6.02, 42.98], [-3.83, 5.42, 40.8], [-3.48, -1.2, 39.67], [-2.09, 6.02, 38.55], [-3.83, 5.42, 36.34], [-2.11, 6.02, 34.15], [-3.49, -1.19, 32.96], [-3.83, 5.37, 31.95], [-6.25, 1.21, 42.98], [-0.7, 4.81, 40.8], [-0.36, 6.62, 39.67], [-6.26, 1.21, 38.55], [-0.71, 4.81, 36.34], [-6.25, 1.19, 34.12], [-0.36, 6.62, 33.03], [-0.74, 4.84, 31.95], [-4.17, 3.61, 42.98], [-5.91, 3.01, 40.8], [-5.56, 4.81, 39.67], [-4.18, 3.61, 38.55], [-5.91, 3.01, 36.34], [-4.18, 3.6, 34.15], [-5.57, 4.81, 33.03], [-5.91, 3.02, 31.96]], "relaxed_positions_A": [[-2.43, 1.41, 7.42], [-4.86, 2.81, 7.97], [-4.86, 0.0, 10.27], [-2.43, 1.4, 12.48], [-4.86, 2.81, 13.41], [-2.43, 1.4, 15.42], [-4.86, 2.81, 16.35], [-4.86, 0.0, 18.54], [-2.43, 1.4, 20.72], [-4.86, 2.81, 21.66], [-2.43, 1.4, 23.67], [-4.86, 2.81, 24.6], [-4.89, 0.02, 26.82], [-2.67, 0.66, 29.52], [-4.1, 3.43, 29.6], [-4.86, -2.8, 7.42], [-0.0, 2.81, 7.97], [-7.29, -4.21, 10.27], [-4.86, -2.81, 12.48], [0.0, 2.81, 13.41], [-4.86, -2.81, 15.42], [0.0, 2.81, 16.35], [0.0, 0.0, 18.54], [-4.86, -2.81, 20.72], [0.0, 2.81, 21.66], [-4.86, -2.81, 23.67], [0.0, 2.81, 24.6], [-0.02, 0.03, 27.16], [-5.38, -2.24, 29.5], [-0.92, 3.13, 29.57], [-0.0, 5.61, 7.42], [-2.43, -1.4, 7.97], [-2.43, 4.21, 10.27], [0.0, 5.61, 12.48], [-2.43, 7.02, 13.41], [0.0, 5.61, 15.42], [-2.43, 7.02, 16.35], [-2.43, 4.21, 18.54], [0.0, 5.61, 20.72], [-2.43, 7.02, 21.66], [0.0, 5.61, 23.67], [-2.43, 7.02, 24.6], [-2.43, 4.22, 26.42], [-6.59, 1.62, 29.51], [-2.29, 6.04, 29.61], [-1.04, 3.0, 43.04], [-2.79, 2.39, 40.86], [-2.44, 4.2, 39.73], [-1.05, 2.99, 38.61], [-2.79, 2.39, 36.4], [-1.03, 3.0, 34.18], [-2.43, 4.2, 33.09], [-2.75, 2.42, 31.97], [-3.13, 0.59, 43.04], [-4.87, -0.01, 40.86], [-4.52, 1.79, 39.73], [-3.14, 0.59, 38.61], [-4.87, -0.01, 36.4], [-3.15, 0.59, 34.14], [-4.52, 1.78, 33.0], [-4.86, -0.01, 31.83], [-0.0, -0.01, 43.04], [-1.74, -0.61, 40.86], [-1.4, 1.19, 39.73], [-0.01, -0.01, 38.61], [-1.75, -0.61, 36.4], [0.0, -0.01, 34.17], [-1.39, 1.18, 33.05], [-1.72, -0.64, 31.97], [-5.21, -1.81, 43.04], [-6.95, -2.42, 40.86], [-6.61, -0.61, 39.73], [-5.22, -1.82, 38.61], [-6.95, -2.42, 36.4], [-5.19, -1.79, 34.14], [-6.59, -0.61, 33.0], [-6.96, -2.41, 31.97], [-2.09, 6.0, 43.04], [-3.83, 5.4, 40.86], [-3.48, -1.21, 39.73], [-2.09, 6.0, 38.61], [-3.83, 5.4, 36.4], [-2.09, 6.01, 34.18], [-3.47, -1.21, 33.0], [-3.82, 5.35, 31.98], [-6.25, 1.19, 43.04], [-0.7, 4.8, 40.86], [-0.36, 6.6, 39.73], [-6.26, 1.19, 38.61], [-0.7, 4.8, 36.4], [-6.23, 1.17, 34.15], [-0.34, 6.59, 33.05], [-0.74, 4.81, 31.97], [-4.17, 3.6, 43.04], [-5.91, 2.99, 40.86], [-5.56, 4.8, 39.73], [-4.18, 3.59, 38.61], [-5.91, 2.99, 36.4], [-4.17, 3.58, 34.18], [-5.55, 4.81, 33.05], [-5.88, 3.01, 31.98]], "largest_force_eV_per_A": 0.03}, "notes_on_the_results": {"known_limit": "Against measurements of liquid metals on crystals with a gap, this method's works of separation did worse than predicting no change. They are those of ideal, clean faces, and can be many times the measured ones, above all on diamond, SiC and nitrides. BaMg₂Bi₂'s gap here, which adds spin–orbit shifts from r²SCAN in VASP to HSE06's edges at a set of k-points, is probably wider than HSE06's own. ", "warnings": ["The Fermi level has reached r²SCAN's own conduction band, whose carriers hold it back, so the barriers are less sure. The edges are read just behind the relaxed atoms.", "A negative barrier's size isn't reliable, since the edges were corrected after the charge had settled, and the k-mesh misses the band's extremum. It means that there is little or no barrier, and that the other is about the gap."]}, "run_times": ["structure search with the learned potential PET-MAD and D3 (101 atoms): 74 s on 16 vCPUs (Intel Xeon).", "r²SCAN+rVV10 potentials and edges of a bulk crystal in our DFT code (5 atoms): 4 s on 16 vCPUs (AMD EPYC).", "HSE06 band edges of a bulk crystal in our DFT code (5 atoms): 9 s on 16 vCPUs (AMD EPYC).", "r²SCAN+rVV10 relaxation of a slab in our DFT code, 5 runs (45 to 101 atoms): 41 to 462 s each on 16 vCPUs (Intel Xeon).", "r²SCAN+rVV10 single point of a slab in our DFT code, 2 runs (101 atoms): 242 to 244 s each on 60 vCPUs (Intel Xeon).", "r²SCAN+rVV10 single point of a slab in our DFT code, 3 runs (45 to 56 atoms): 36 to 120 s each on 16 vCPUs (Intel Xeon)."]}